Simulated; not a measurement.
{"formula": "SnB12H12", "space_group": "C2/c", "property": "effective masses", "method": {"name": "r²SCAN without spin–orbit coupling or phonons, as the bare bands' conductivity masses, averaged over each edge's carriers at 300 K", "program": "The DFT code and BoltzTraP2 26.3.1", "known_error": "In our tests against HSE06 with spin–orbit coupling, r²SCAN's mean masses were 8% off for the electrons of 12 semiconductors and 13% off for the holes of nine, which were mostly too light."}, "notes": ["A carrier's mass is the harmonic mean over directions.", "The distance to the next band is the least at one k-point, among the states within 0.1 eV of the edge.", "Spin–orbit coupling on its heavy atoms can change the masses markedly.", "Coordinates of k are in the reciprocal axes of the conventional cell.", "The remaining notes are on the crystal's structure and ground state.", "The gap in r²SCAN is typically 20 to 30% too narrow, by our tests."], "caution": "Some of these results are doubtful; see the notes after them.", "values": {"electron_mass_mₑ": 1.4, "electron_masses_by_direction_mₑ": {"at 12° from c": 0.56, "at 12° from the normal to the bc plane": 4.3, "along b": 11}, "electron_density_of_states_mass_mₑ": 2.7, "effective_density_of_conduction_states_at_300_K_per_cm3": 1.1e+20, "conduction_bottom_at": "Γ", "distance_to_the_next_conduction_band_eV": 0.11, "hole_mass_mₑ": 2.2, "hole_masses_by_direction_mₑ": {"at 6° from [10−1]": 1.0, "at 28° from the normal to the bc plane": 3.5, "along b": 9.2}, "hole_density_of_states_mass_mₑ": 3.5, "effective_density_of_valence_states_at_300_K_per_cm3": 1.7e+20, "valence_top_at": "Γ", "distance_to_the_next_valence_band_eV": 0.05}, "structure": {"cell": {"a": 7.11, "b": 12.98, "c": 10.674, "beta": 90.51}, "sites": [["Sn", "4e", 0, 0.1791, 0.25], ["B", "8f", 0.0361, 0.1671, 0.9068], ["B", "8f", 0.0806, 0.0564, 0.8136], ["B", "8f", 0.0806, 0.2786, 0.8141], ["B", "8f", 0.1517, 0.2349, 0.6637], ["B", "8f", 0.1544, 0.0982, 0.6622], ["B", "8f", 0.2237, 0.1672, 0.7994], ["H", "8f", 0.0646, 0.1669, 0.0178], ["H", "8f", 0.1151, 0.3344, 0.1622], ["H", "8f", 0.1391, 0.3572, 0.8581], ["H", "8f", 0.1428, 0.0203, 0.3612], ["H", "8f", 0.2363, 0.4491, 0.3986], ["H", "8f", 0.2418, 0.2157, 0.3997]], "relaxed_in": "r²SCAN", "starting_structure": "a guess, made by putting other elements into another crystal's structure, and relaxing or resizing it with learned potentials"}, "ground_state": {"method": "r²SCAN", "program": "dft", "energy_above_hull_meV_per_atom": 0, "magnetic_order": "none"}, "notes_on_the_results": {"notes": ["With spin–orbit coupling the valence top is at a point near k = (0, 0.33, 0), so the holes' masses may differ from these."]}, "run_times": {"this_property": ["r²SCAN single point with band energies, 6 runs (50 atoms, 24 k-points): from 5 s (bands at 1 k-point) to 48 s (bands at 320 k-points) on 16 vCPUs (Intel Xeon), summing to 2.3 min.", "BoltzTraP2, band interpolation and Boltzmann transport (50 atoms, 4 bands, 522 irreducible k-points): 3 s on 4 vCPUs (AMD EPYC).", "Together these used 37 vCPU-minutes."]}}